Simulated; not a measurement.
{"formula": "BaSnTe2", "space_group": "P2_1/c", "property": "phonon spectrum", "method": {"name": "harmonic phonons by finite displacements in r²SCAN+rVV10", "program": "The DFT code for the forces and phonopy 4.13 for the interpolation, with our own scripts for the force constants and sums", "known_error": "In our tests of r²SCAN on insulators without moments, the highest optical frequency at Γ, without any longitudinal shift, was typically 1.3% from the measured one (91 crystals) and the entropy at 298 K 1.2% (62), with nine in ten within about 6 and 4%, but one soft polar mode was 30% too low."}, "notes": ["The force constants are from frozen waves at 8 distinct wavevectors, on a superlattice that is at least 13 Å across.", "The LO–TO splitting is from Born charges and ε∞ found by perturbation theory with r²SCAN.", "The optical frequencies at Γ are without the shift of the longitudinal modes.", "The sums over the modes are given whether or not the crystal survives to each temperature, and leave out anharmonicity and thermal expansion.", "An instability between the calculated wavevectors could be missed, as could a weak one to a uniform strain.", "The Debye temperature is that of a Debye spectrum with the same mean frequency, and can lie far from the usual one, which rests on the sound waves.", "The dispersion's lines are in the reciprocal axes of the conventional cell, and run from Γ up to the wave that doubles the primitive cell. A point with * is interpolated, which is least sure for the lowest branches, and can make a real mode imaginary. At ζ = 0 the longitudinal modes have their shift for that direction.", "Wavevectors q are in the reciprocal axes of the conventional cell.", "The values leave out spin–orbit coupling.", "The remaining notes are on the crystal's structure and ground state.", "The gap in r²SCAN+rVV10 is typically 20 to 30% too narrow, by our tests."], "caution": "The crystal's structure or ground state is in some doubt; see the notes after the results.", "values": {"has_imaginary_modes": false, "highest_frequency_cm-1": 158, "optical_frequencies_at_gamma_cm-1": [21, 23, 24, 30, 34, 35, 38, 39, 45, 45, 48, 50, 50, 52, 52, 56, 61, 66, 66, 82, 93, 95, 98, 98, 102, 103, 106, 106, 107, 112, 113, 116, 116, 117, 119, 121, 123, 131, 131, 133, 137, 143, 144, 148, 154], "highest_longitudinal_frequency_at_gamma_cm-1": 158, "frequencies_at_zone_boundary_cm-1": {"q = (0, 1/2, 0)": [12, 12, 19, 19, 24, 24, 33, 33, 39, 39, 44, 44, 46, 46, 48, 48, 51, 51, 63, 63, 67, 67, 75, 75, 97, 97, 104, 104, 106, 106, 108, 108, 116, 116, 116, 116, 119, 119, 122, 122, 132, 132, 139, 139, 143, 143, 153, 153], "q = (0, 0, 1/2)": [18, 18, 25, 25, 30, 30, 38, 38, 43, 43, 47, 47, 50, 50, 57, 57, 63, 63, 75, 75, 90, 90, 95, 95, 98, 98, 99, 99, 103, 103, 106, 106, 114, 114, 118, 118, 122, 122, 125, 125, 132, 132, 136, 136, 145, 145, 148, 148], "q = (0, 1/2, 1/2)": [19, 19, 28, 28, 34, 34, 38, 38, 46, 46, 46, 46, 50, 50, 51, 51, 69, 69, 69, 69, 91, 91, 92, 92, 97, 97, 98, 98, 105, 105, 107, 107, 116, 116, 117, 117, 123, 123, 123, 123, 134, 134, 136, 136, 146, 146, 147, 147], "q = (1/2, 0, 0)": [23, 25, 28, 29, 33, 34, 40, 40, 42, 43, 44, 49, 51, 52, 53, 55, 59, 66, 70, 71, 79, 82, 86, 88, 92, 93, 95, 98, 99, 102, 102, 106, 107, 107, 112, 117, 118, 120, 121, 123, 133, 134, 137, 141, 153, 154, 155, 155], "q = (1/2, 1/2, 0)": [24, 24, 30, 30, 35, 35, 36, 36, 44, 44, 45, 45, 51, 51, 59, 59, 63, 63, 66, 66, 79, 79, 88, 88, 92, 92, 95, 95, 98, 98, 105, 105, 109, 109, 115, 115, 118, 118, 122, 122, 135, 135, 139, 139, 154, 154, 155, 155], "q = (1/2, 1/2, 1/2)": [33, 33, 35, 35, 40, 40, 40, 40, 49, 49, 54, 54, 59, 59, 64, 64, 76, 76, 83, 83, 87, 87, 90, 90, 94, 94, 98, 98, 101, 101, 102, 102, 115, 115, 116, 116, 119, 119, 120, 120, 138, 138, 140, 140, 150, 150, 154, 154], "q = (1/2, 0, 1/2)": [33, 33, 37, 37, 40, 40, 42, 42, 46, 46, 53, 53, 56, 56, 67, 67, 76, 76, 83, 83, 88, 88, 90, 90, 94, 94, 96, 96, 101, 101, 105, 105, 109, 109, 117, 117, 118, 118, 123, 123, 134, 134, 142, 142, 151, 151, 154, 154]}, "dispersion_cm-1": {"(ζ, 0, 0)": {"ζ = 0": [0, 0, 0, 21, 23, 24, 30, 34, 36, 38, 39, 45, 45, 48, 50, 50, 51, 52, 60, 61, 66, 66, 82, 93, 95, 98, 98, 103, 103, 106, 106, 107, 113, 116, 116, 117, 119, 119, 121, 123, 131, 131, 137, 137, 144, 148, 154, 158], "ζ = 1/4*": [13, 16, 26, 27, 31, 35, 36, 38, 39, 42, 43, 43, 47, 48, 53, 53, 54, 59, 62, 64, 69, 72, 84, 92, 94, 94, 96, 100, 101, 105, 106, 107, 111, 111, 114, 116, 120, 120, 122, 122, 132, 133, 137, 139, 148, 151, 154, 157], "ζ = 1/2": [23, 25, 28, 29, 33, 34, 40, 40, 42, 43, 44, 49, 51, 52, 53, 55, 59, 66, 70, 71, 79, 82, 86, 88, 92, 93, 95, 98, 99, 102, 102, 106, 107, 107, 112, 117, 118, 120, 121, 123, 133, 134, 137, 141, 153, 154, 155, 155]}, "(0, ζ, 0)": {"ζ = 0": [0, 0, 0, 23, 23, 24, 30, 34, 35, 38, 39, 45, 45, 48, 50, 50, 52, 56, 56, 61, 66, 66, 82, 93, 95, 98, 98, 102, 105, 106, 107, 108, 112, 113, 116, 117, 117, 121, 122, 123, 131, 133, 137, 142, 143, 144, 153, 154], "ζ = 1/4*": [6, 10, 14, 22, 24, 24, 28, 35, 37, 39, 41, 44, 45, 47, 48, 49, 52, 54, 59, 61, 65, 69, 76, 85, 96, 97, 101, 105, 105, 106, 107, 108, 113, 114, 117, 117, 117, 121, 121, 123, 131, 132, 138, 141, 143, 144, 153, 154], "ζ = 1/2": [12, 12, 19, 19, 24, 24, 33, 33, 39, 39, 44, 44, 46, 46, 48, 48, 51, 51, 63, 63, 67, 67, 75, 75, 97, 97, 104, 104, 106, 106, 108, 108, 116, 116, 116, 116, 119, 119, 122, 122, 132, 132, 139, 139, 143, 143, 153, 153]}, "(0, 0, ζ)": {"ζ = 0": [0, 0, 0, 21, 23, 24, 30, 34, 36, 38, 39, 45, 45, 48, 50, 50, 51, 52, 57, 61, 66, 66, 82, 93, 98, 98, 100, 103, 106, 106, 107, 107, 112, 113, 116, 117, 119, 121, 123, 130, 131, 131, 137, 140, 144, 146, 148, 154], "ζ = 1/4*": [10, 15, 22, 22, 25, 27, 37, 37, 39, 43, 46, 48, 50, 51, 56, 58, 59, 59, 62, 64, 65, 72, 85, 91, 97, 98, 103, 104, 107, 108, 109, 112, 113, 114, 115, 117, 118, 119, 122, 128, 131, 133, 137, 138, 144, 145, 147, 152], "ζ = 1/2": [18, 18, 25, 25, 30, 30, 38, 38, 43, 43, 47, 47, 50, 50, 57, 57, 63, 63, 75, 75, 90, 90, 95, 95, 98, 98, 99, 99, 103, 103, 106, 106, 114, 114, 118, 118, 122, 122, 125, 125, 132, 132, 136, 136, 145, 145, 148, 148]}}, "density_of_states": {"bin_width_cm-1": 10, "percent_of_modes": [0, 1, 6, 8, 10, 8, 6, 5, 4, 7, 11, 12, 5, 7, 5, 5]}, "mean_frequency_cm-1": 86, "mean_frequency_by_element_cm-1": {"Ba": 78, "Sn": 91, "Te": 88}, "debye_temperature_of_the_mean_frequency_K": 165, "widest_gap_cm-1": 0, "zero_point_energy_meV_per_atom": 16.0, "vibrational_free_energy_meV_per_atom": {"50 K": 14, "100 K": 4, "200 K": -31, "298 K": -77, "600 K": -265, "1000 K": -574}, "vibrational_entropy_J_per_K_mol_atoms": {"50 K": 11.7, "100 K": 24.7, "200 K": 40.7, "298 K": 50.4, "600 K": 67.6, "1000 K": 80.4}, "isochoric_heat_capacity_J_per_K_mol_atoms": {"50 K": 15.3, "100 K": 21.6, "200 K": 24.0, "298 K": 24.5, "600 K": 24.8, "1000 K": 24.9}, "isochoric_specific_heat_at_298_K_J_per_g_K": 0.192, "mean_on_site_force_constant_N_per_m": {"Ba": 58, "Sn": 72, "Te": 70}, "rms_displacement_along_one_axis_at_298_K_Å": {"Ba": 0.141, "Sn": 0.158, "Te": 0.143}, "rms_displacement_along_one_axis_at_0_K_Å": {"Ba": 0.045, "Sn": 0.048, "Te": 0.045}, "rms_displacement_by_axis_at_298_K_Å": {"Ba": {"a": 0.149, "b": 0.144, "c": 0.124}, "Sn": {"a": 0.149, "b": 0.154, "c": 0.169}, "Te": {"a": 0.138, "b": 0.146, "c": 0.142}}}, "structure": {"cell": {"a": 6.802, "b": 12.942, "c": 6.847, "beta": 98.03}, "sites": [["Ba", "4e", 0.1082, 0.1045, 0.2879], ["Sn", "4e", 0.5773, 0.135, 0.8346], ["Te", "4e", 0.1495, 0.1306, 0.7961], ["Te", "4e", 0.3848, 0.6433, 0.0989]], "relaxed_in": "r²SCAN+rVV10", "starting_structure": "a guess, made by putting other elements into another crystal's structure, and relaxing or resizing it with learned potentials"}, "ground_state": {"method": "r²SCAN+rVV10", "program": "dft", "energy_above_hull_meV_per_atom": 24, "magnetic_order": "none"}, "notes_on_the_results": {"notes": ["The zone's boundary is listed only where a wave doubles the cell. The softest mode there has 49% of its kinetic energy on Te, 28% on Ba and 23% on Sn.", "The spectrum has no gap wider than 6 cm⁻¹.", "The remaining notes are on the crystal's structure and ground state.", "The crystal's relaxation moved far from the starting structure."]}, "run_times": {"this_property": ["r²SCAN+rVV10 single point, 109 runs: from 11 s (16 atoms, 48 k-points) to 1.9 min (32 atoms, 24 k-points) on 16 vCPUs, summing to 98 min.", "r²SCAN DFPT permittivity and Born charges with their ground state (16 atoms, 36 k-points, 256-point k-mesh for the density and further k-points of its own for the field's response): 14 min on 16 vCPUs (Intel Xeon).", "phonopy, phonon spectrum and thermal properties from given force constants (16 atoms): 4 s on 4 vCPUs (AMD EPYC).", "phonopy, phonon density of states from given force constants (16 atoms): 2 s on 4 vCPUs (AMD EPYC).", "phonopy, phonon dispersion from given force constants (16 atoms): 3 s on 4 vCPUs (AMD EPYC).", "Together these used 30 vCPU-hours."]}}